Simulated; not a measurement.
{"property": "migration barrier, by several methods", "host": "CsI", "host_structure": "CsCl-type", "defect": "vacancy of Cs", "charge": -1, "unpaired_electrons": 0, "definition": "One hop of an atom of Cs into the fully charged vacancy, over the shortest distance between two sites of that element (in r²SCAN's perfect crystal, 4.62 Å), counted from the lower of its two ends. It had one elastic band, and no other path or form was sought, so it needn't be the barrier to long-range diffusion. That charge needn't be the stable one.", "in_every_method": "The structures are r²SCAN's, in fixed supercells on the host's r²SCAN lattice, and the other methods' values are at those. A method shares the doubts of those that it builds on. There is no zero-point, thermal or spin–orbit term, and the two functionals have no added dispersion term. The supercells have no spin polarisation. A charged cell has a uniform background, and no correction, which would nearly cancel in a barrier.", "check_against_measurements": "The measured barriers were in cubic halides, LiH, MgO and SrTiO₃, and all but one were under 1 eV, so they say little of other oxides, nitrides or higher charges, whose errors may be several times as large.", "methods": [{"method": "r²SCAN", "program": "dft", "how": "Plane-wave PAW DFT at 520 eV, in 250 sites. The structures were relaxed with Γ alone, and the value is from single points with one mean-value k-point.", "known_error": "It missed 18 measured barriers of vacancies in simple salts and oxides by 0.10 eV on average (at worst 0.34 too low).", "barrier_eV": 0.4, "energies_of_the_band's_images_as_relaxed_eV": [0.0, 0.09, 0.3, 0.4, 0.3, 0.08, 0.0]}, {"method": "HSE06", "program": "dft", "how": "r²SCAN's value, plus the change from r²SCAN to HSE06 in self-consistent single points, in 54 sites at 520 eV with one mean-value k-point.", "known_error": "It missed 18 measured barriers of vacancies in simple salts and oxides by 0.12 eV on average (at worst 0.38 too low).", "barrier_eV": 0.31}, {"method": "RPA+ on r²SCAN's orbitals", "program": "dft", "how": "r²SCAN's value, plus the change from r²SCAN to exact exchange with random-phase correlation and a local short-range correction, evaluated once on r²SCAN's orbitals. That is for the whole cell of 54 sites at 500 eV, without the cores' correlation, at the one k-point (½, ½, 0).", "known_error": "It missed 18 measured barriers of vacancies in simple salts and oxides by 0.09 eV on average (at worst 0.33 too low). Another k-point moved its change by up to 0.24 eV in a test with a small gap, and by 0.03 or less in four others.", "barrier_eV": 0.39, "each_run_with_its_scf": ["18.2 minutes on 32 vCPUs, with 17 GiB", "15.9 minutes on 32 vCPUs, with 17 GiB"]}, {"method": "RPA+ on HSE06's orbitals", "program": "dft", "how": "HSE06's value, plus the change from HSE06 to exact exchange with random-phase correlation and a local short-range correction, evaluated once on HSE06's orbitals. That is for the whole cell of 54 sites at 500 eV, without the cores' correlation, at the one k-point (½, ½, 0).", "known_error": "It missed 18 measured barriers of vacancies in simple salts and oxides by 0.09 eV on average (at worst 0.34 too low). Other k-points moved its change by up to 0.05 eV in five hops in Si and Ge.", "barrier_eV": 0.39, "each_run_with_its_scf": ["20.9 minutes on 32 vCPUs, with 28 GiB", "20.5 minutes on 32 vCPUs, with 28 GiB"]}, {"method": "CCSD(T) embedded in RPA+", "program": "dft", "how": "The value in RPA+ on HSE06's orbitals, plus the change when coupled cluster with singles, doubles and perturbative triples replaces it for 72 electrons on and around 1 Cs and 8 I, in the same cell and at the same k-point. It keeps about 8 to 11 virtual natural orbitals for each occupied one, with an MP2 correction for more. The rest of the crystal stays in RPA+.", "known_error": "It missed 18 measured barriers of vacancies in simple salts and oxides by 0.09 eV on average (at worst 0.34 too low). A larger region or more virtual orbitals moved it by up to 0.03 eV in five simple closed-shell hops.", "barrier_eV": 0.38, "each_run_with_its_scf_and_rpa": ["75.0 minutes on 60 vCPUs, with 84 GiB", "105.7 minutes on 60 vCPUs, with 84 GiB"]}], "warnings_in_those_runs": {"datasets_by_core": "the datasets of I don't use the default core.", "correlation_precision": "With these settings, the correlated method runs partly below double precision."}, "structures": {"about": "r²SCAN's places in the smaller cell, in Å, of the atoms near the change, at the minimum and then at the saddle, where like atoms are paired by nearness. A star marks CCSD(T)'s region.", "unit_cell_ang": [[4.617, 0.0, 0.0], [0.0, 4.617, 0.0], [0.0, 0.0, 4.617]], "supercell_ang": [[13.85, 0.0, 0.0], [0.0, 13.85, 0.0], [0.0, 0.0, 13.85]], "atoms": ["Cs* 0.00 0.00 0.00 → 0.00 0.00 -2.10", "I* -2.38 2.38 -2.03 → -2.54 2.54 -2.11", "I* -2.38 -2.38 -2.03 → -2.54 -2.54 -2.11", "I* 2.38 2.38 -2.03 → 2.54 2.54 -2.11", "I* 2.38 -2.38 -2.03 → 2.55 -2.55 -2.11", "I* 2.30 2.30 2.51 → 2.35 2.35 2.53", "I* 2.30 -2.30 2.51 → 2.35 -2.35 2.53", "I* -2.30 2.30 2.51 → -2.35 2.35 2.53", "I* -2.30 -2.30 2.51 → -2.35 -2.35 2.53"]}, "run_times": ["r²SCAN relaxation of the crystal, in the DFT code (2 atoms): 11 s on 16 vCPUs (AMD EPYC).", "r²SCAN relaxation, in the DFT code, 4 runs (53 to 249 atoms): 23 to 266 s each on 16 vCPUs (AMD EPYC).", "r²SCAN elastic band, in the DFT code, 2 runs (53 to 249 atoms): 75 to 1,046 s each on 32 vCPUs (AMD EPYC).", "r²SCAN elastic band, in the DFT code (249 atoms): 627 s on 60 vCPUs (Intel Xeon).", "r²SCAN single point, in the DFT code, 4 runs (53 to 249 atoms): 11 to 438 s each on 16 vCPUs (AMD EPYC).", "r²SCAN single point, in the DFT code, 2 runs (249 atoms): 186 to 229 s each on 60 vCPUs (Intel Xeon).", "HSE06 single point, in the DFT code, 2 runs (53 atoms): 81 to 105 s each on 16 vCPUs (AMD EPYC).", "RPA+ single point on r²SCAN's orbitals, in the DFT code, 2 runs (53 atoms): 958 to 1,093 s each on 32 vCPUs (AMD EPYC).", "RPA+ single point on HSE06's orbitals, in the DFT code, 2 runs (53 atoms): 1,230 to 1,256 s each on 32 vCPUs (AMD EPYC).", "CCSD(T) within RPA+ single point on HSE06's orbitals, in the DFT code, 2 runs (53 atoms): 4,499 to 6,340 s each on 60 vCPUs (Intel Xeon)."]}